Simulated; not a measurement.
{"formula": "MgNi5P3", "space_group": "Cmcm", "property": "Bader charges", "method": {"name": "r²SCAN, with Bader's analysis of the density", "program": "our DFT code", "known_error": "In our tests on over 100 crystals, our DFT code's and VASP's mean charges of an element differed by 0.01 e in the median, and by about 0.3 e at most, in perchlorates, where our DFT code's match a calculation with all the electrons."}, "notes": ["Sites are numbered by element in the order of the structure's list, and are given only where an element's atoms differ by 0.05 e or more.", "A Bader charge is not an oxidation state: in a salt it's usually smaller, and in an alloy it also counts how the atoms share the space.", "Our own script averages the atoms' charges, and gives any maximum of the density on a bond between two like atoms of a non-metal or metalloid to those atoms.", "Electrons between the atoms, as in an electride, count as an atom's unless the density has a maximum there."], "values": {"mean_charges_e": {"Mg": 1.68, "Ni": 0.05, "P": -0.64}, "charges_of_unlike_sites_e": {"Ni1": 0.09, "Ni2": 0.1, "Ni3": -0.03, "P1": -0.59, "P2": -0.66}, "mean_basin_volumes_Å3": {"Mg": 6.6, "Ni": 11.4, "P": 16.8}}, "structure": {"cell": {"a": 3.427, "b": 11.628, "c": 11.453}, "sites": [["Mg", "4c", 0, 0.1294, 0.25], ["Ni", "4a", 0, 0, 0], ["Ni", "8f", 0, 0.2007, 0.5745], ["Ni", "8f", 0, 0.4562, 0.1461], ["P", "4c", 0, 0.8783, 0.25], ["P", "8f", 0, 0.3801, 0.5422]], "relaxed_in": "r²SCAN", "starting_structure": "a guess, made by putting other elements into another crystal's structure, and relaxing or resizing it with learned potentials"}, "ground_state": {"method": "r²SCAN", "program": "our DFT code", "energy_above_hull_meV_per_atom": 61, "magnetic_order": "none"}, "run_times": {"this_property": ["Our DFT code, r²SCAN single point with Bader charges (18 atoms, 450 k-points): 32 s on 16 vCPUs (Intel Xeon)."]}}